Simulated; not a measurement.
{"formula": "Ba2PN3", "space_group": "Cmcm", "property": "effective masses", "method": {"name": "r²SCAN without spin–orbit coupling or phonons, as the bare bands' conductivity masses, averaged over each edge's carriers at 300 K", "program": "The DFT code and BoltzTraP2 26.3.1", "known_error": "In our tests against HSE06 with spin–orbit coupling, r²SCAN's mean masses were 8% off for the electrons of 12 semiconductors and 13% off for the holes of nine, which were mostly too light."}, "notes": ["A carrier's mass is the harmonic mean over directions.", "The distance to the next band is the least at one k-point, among the states within 0.1 eV of the edge.", "Coordinates of k are in the reciprocal axes of the conventional cell.", "The remaining notes are on the crystal's structure and ground state.", "The gap in r²SCAN is typically 20 to 30% too narrow, by our tests."], "caution": "The crystal's structure or ground state is in some doubt; see the notes after the results.", "values": {"electron_mass_mₑ": 0.68, "electron_masses_by_direction_mₑ": {"along b": 0.55, "along a": 0.67, "along c": 0.91}, "electron_density_of_states_mass_mₑ": 0.93, "effective_density_of_conduction_states_at_300_K_per_cm3": 2.2e+19, "conduction_bottom_at": "zone-boundary point k = (1, 0, 0)", "distance_to_the_next_conduction_band_eV": 0.01, "hole_mass_mₑ": 1.3, "hole_masses_by_direction_mₑ": {"along c": 0.73, "along b": 1.2, "along a": 12}, "hole_density_of_states_mass_mₑ": 3.2, "effective_density_of_valence_states_at_300_K_per_cm3": 1.4e+20, "valence_top_at": "near k = (0, 0.55, 0)", "distance_to_the_next_valence_band_eV": 0.01}, "structure": {"cell": {"a": 12.145, "b": 6.192, "c": 5.508}, "sites": [["Ba", "8g", 0.1491, 0.267, 0.25], ["P", "4c", 0, 0.8329, 0.25], ["N", "4a", 0, 0, 0], ["N", "8g", 0.1165, 0.7049, 0.25]], "relaxed_in": "r²SCAN", "starting_structure": "a guess, made by putting other elements into another crystal's structure, and relaxing or resizing it with learned potentials"}, "ground_state": {"method": "r²SCAN", "program": "dft", "energy_above_hull_meV_per_atom": 99, "magnetic_order": "none"}, "notes_on_the_results": {"notes": ["The remaining notes are on the crystal's structure and ground state.", "The crystal lies 99 meV per atom above another structure of this formula, one built by analogy with a form of Sr₂CrN₃, in space group P-1."]}, "run_times": {"this_property": ["r²SCAN single point with band energies, 3 runs (12 atoms, 48 k-points): from 7 s (bands at 1 k-point) to 13 s (bands at 55 k-points) on 4 vCPUs (Intel Xeon), summing to 32 s.", "r²SCAN single point with band energies, 4 runs (12 atoms, 48 k-points): from 7 s (bands at 236 k-points) to 16 s (bands at 320 k-points) on 16 vCPUs, summing to 44 s.", "BoltzTraP2, band interpolation and Boltzmann transport (12 atoms, 6 bands, 564 irreducible k-points): 23 s on 4 vCPUs (AMD EPYC).", "Together these used 15 vCPU-minutes."]}}